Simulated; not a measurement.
{"formula": "W3RhB3", "space_group": "Cmcm", "property": "plasma frequency and Fermi velocity", "method": {"name": "r²SCAN", "program": "The DFT code and BoltzTraP2 26.3.1", "known_error": "In our tests on 28 metals, its plasma frequencies missed the measured ones by 13% in the median and were mostly too high, most of all in the magnets Fe and FeSn, at 1.7 and 2.6 times the measured."}, "notes": ["BoltzTraP2 interpolated the bands from 4250 irreducible k-points. The sums over the Fermi surface are at 300 K, without spin–orbit coupling. The plasma frequency is Drude's, unscreened. All electrons are taken to have one mean free path λ, which isn't calculated. Correlations that make electrons heavier are left out."], "values": {"plasma_frequency_eV": 3.54, "rms_fermi_velocity_1e5_m_per_s": 3.43, "resistivity_times_mean_free_path_1e-16_ohm_m2": 15.5, "lowest_plasma_frequency_eV": 2.93, "highest_plasma_frequency_eV": 4.27, "resistivity_times_mean_free_path_along_best_axis_1e-16_ohm_m2": 11.2, "resistivity_times_mean_free_path_along_worst_axis_1e-16_ohm_m2": 21.7}, "structure": {"cell": {"a": 3.195, "b": 8.636, "c": 11.079}, "sites": [["W", "4c", 0, 0.0011, 0.25], ["W", "8f", 0, 0.2858, 0.1136], ["Rh", "4a", 0, 0, 0], ["B", "4c", 0, 0.7103, 0.25], ["B", "8f", 0, 0.4066, 0.6111]], "relaxed_in": "r²SCAN", "starting_structure": "a guess, made by putting other elements into another crystal's structure, and relaxing or resizing it with learned potentials"}, "ground_state": {"method": "r²SCAN", "program": "dft", "energy_above_hull_meV_per_atom": 11, "magnetic_order": "none"}, "notes_on_the_results": {"notes": ["The plasma frequency is 4.27 eV along c, 3.28 along a and 2.93 along b, with a root mean square of 3.54. On their own k-mesh, these sums have 0.44 states per eV and atom at the Fermi level.", "The resistivity times λ is 11.2 × 10⁻¹⁶ Ω m² along c, 17.2 along a and 21.7 along b, with a harmonic mean of 15.5."]}, "run_times": {"this_property": ["r²SCAN single point with band energies, 13 runs (14 atoms, 288 k-points): from 6 s (bands at 96 k-points) to 26 s (bands at 1,062 k-points) on 16 vCPUs (AMD EPYC), summing to 4.0 min.", "BoltzTraP2, band interpolation and Boltzmann transport, 4 runs (14 atoms): from 5 s (9 bands, 96 irreducible k-points) to 24 s (9 bands, 1,605 irreducible k-points) on 4 vCPUs (AMD EPYC), summing to 41 s.", "BoltzTraP2, band interpolation and Boltzmann transport (14 atoms, 9 bands, 4,250 irreducible k-points): 2.5 min on 32 vCPUs (AMD EPYC).", "Together these used 2.4 vCPU-hours."]}}